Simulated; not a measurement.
{"material": "Cmcm Pd₃Te₂(010) on Fm-3m KF(100)", "family": "metals on semiconductors and insulators", "design": {"substrate": "KF", "film": "Pd3Te2", "fit": 1}, "method": "One abrupt interface between two stoichiometric slabs in vacuum, at 0 K, with the film strained to the substrate. Indices are on the axes of each space group's standard setting. Each crystal was relaxed beforehand in r²SCAN+rVV10 in VASP. The learned potential PET-MAD ranked its faces and endings, and with D3 chose the arrangement, and but for magnetic metals and some other magnets set the film's thinning and inner displacements and each slab's far face, which DFT holds as they are. r²SCAN+rVV10 in our DFT code (PAW, 480 eV, dipole correction) relaxed up to 6 Å on each side of the interface, and the same atoms of each slab alone, for up to three pairs of endings. The values are those of the pair with the highest work of separation less the cost of its two cuts, which is the potential's less what the bare slabs gain in DFT. Band edges are those of the unstrained bulk crystals in HSE06, plus any spin–orbit shift from r²SCAN in VASP, lined up by the atoms' potentials in each slab's middle, and followed to the interface along any field there.", "check_against_measurements": {"summary": "The barriers were compared with published measurements on 249 pairs, whatever face was measured and with a pair's two barriers related by its measured gap, and were 0.45 eV off for electrons and 0.53 for holes (root mean square), with the largest misses on wide gaps. Their differences between two substrates under one metal beat predicting none, though for electrons only narrowly without the gaps of over 5 eV, but those between two metals on one substrate didn't: they were 0.44 eV off against 0.38, though 70% of those measured at 0.2 eV or more had the right sign. The works were compared with those of 62 pairs, mostly from liquid drops on ceramics or glass and then raised by 28% (the median by which the solid metals' calculated surface energies exceed their liquids' measured surface tensions), and were 0.76 J/m² too high on average, most of all on nitrides, SiC and diamond, and their differences were worse than predicting none (1.04 against 0.54 J/m²). The dipole is unchecked. Where two metals' barriers were calculated to differ by 0.65 eV or more, the measured difference was typically a third of that, so a ranking of metals is the calculation's, and may not hold in real contacts. The 25 electron barriers that were calculated at 0.6 eV or less, with 1.5 eV or more for holes, were 0.5 eV too low on average. About a fifth of the library was added after this comparison: most of its magnets, ordered alloys and semimetals, every crystal of over 24 atoms, and those with Pr, Nd or a noble gas. Eleven electron barriers with those metals, seven of them Cr's, were then 0.77 eV off, or 0.43 without Cr on BN, which was 2.2 eV too low. Three more were stopped unfinished.", "properties": {"electron barrier": {"bar": "missed, with an error in a change of substrate of 0.63 eV, against a bar of 0.40 and 1.31 for predicting no change", "least_change_taken_as_resolved": "0.65 eV"}, "hole barrier": {"bar": "missed, with an error in a change of substrate of 0.80 eV, against a bar of 0.40 and 1.71 for predicting no change", "least_change_taken_as_resolved": "0.8 eV"}}, "failed": {"a barrier's change between two metals on one substrate": "an error of 0.44 eV, against a bar of 0.40 and 0.38 for predicting no change", "work of separation": "an error in a change of 1.04 J/m², against a bar of 0.45 and 0.54 for predicting no change"}}, "known_limit": "Against measurements of liquid metals on crystals with a gap, this method's works of separation did worse than predicting no change. They are those of ideal, clean faces, and can be many times the measured ones, above all on diamond, SiC and nitrides. Our DFT code often warns that a k-mesh, which is shifted off Γ, lacks the crystal's symmetry. For 107 bulk crystals with that warning, the HSE06 gaps were within 0.1 eV of VASP's. Its effect on the slabs is untested.", "warnings": ["Nothing tests how far the two crystals would react in time, or whether this interface could be grown. Other faces, endings or oxygen contents can give very different values."], "substrate": {"formula": "KF", "space_group": "Fm-3m", "lattice_lengths_A": [5.277, 5.277, 5.277], "face": "(100)", "cells_in_the_ending": 1, "outer_planes_before_relaxing": "KF, KF at 2.6 Å", "on_the_relaxed_bare_face": "each element's outermost atom lies at a depth of 0.0 Å for K and 0.0 Å for F", "hse06_gap_eV": 8.4, "r2scan_rvv10_gap_without_spin_orbit_coupling_eV": 6.93, "spin_orbit_coupling_included": false, "bare_ionisation_energy_eV": 7.68, "bare_electron_affinity_eV": -0.72}, "film": {"formula": "Pd3Te2", "space_group": "Cmcm", "lattice_lengths_A": [3.875, 12.691, 7.969], "face": "(010)", "cells_in_the_ending": 1, "outer_planes_before_relaxing": "Pd₂, Te₂ at 1.1 Å, Pd₂ at 2.2 Å", "on_the_relaxed_bare_face": "each element's outermost atom lies at a depth of 0.0 Å for Pd and 0.5 Å for Te", "note": "The lattice lengths are the unstrained crystal's, and the bare levels the strained film's.", "bare_work_function_eV": 4.78}, "fit": "4 cells of Pd₃Te₂(010) on 9 of KF(100), with [201] along [011], in 125.3 Å² and 206 atoms; the film is strained by +2.1% and −0.7% in the plane and −0.9% along its normal", "values": {"electron_barrier_eV": 3.88, "hole_barrier_eV": 4.52, "work_of_separation_J_per_m2": 0.35, "shortest_distance_across_A": 2.49, "interface_dipole_eV": 1.62}, "standard_errors": {"work_of_separation_J_per_m2": 0.01, "electron_barrier_eV": 0.21, "hole_barrier_eV": 0.21, "interface_dipole_eV": 0.18, "shortest_distance_across_A": 0.11}, "definitions": {"electron_barrier_eV": "The substrate's conduction edge less the Fermi level.", "hole_barrier_eV": "The Fermi level less the substrate's valence edge.", "work_of_separation_J_per_m2": "The energy to part the interface into two relaxed slabs, with the film still strained.", "shortest_distance_across_A": "The shortest distance between an atom of the substrate and one of the film.", "interface_dipole_eV": "How far joining raises the film's levels against the substrate's, from where a common vacuum level puts them.", "standard_errors": "Rough allowances for tied endings, a field in a slab, charge in r²SCAN's bands or a semimetal's gap on the k-mesh. They aren't statistical, and leave out the method's own error."}, "search": ["the learned potential PET-MAD, with D3's dispersion, relaxed 30 placings of 3 pairs of endings, and has a work of separation of 0.39 J/m² for this one", "KF ends, before relaxing and in one cell of its face, in KF, KF at 2.6 Å", "Pd₃Te₂ ends, before relaxing and in one cell of its face, in Pd₂, Te₂ at 1.1 Å, Pd₂ at 2.2 Å"], "other_endings": ["in the same DFT with Pd₃Te₂ ending in Pd, Te₂ at 0.4 Å, Pd at 0.8 Å, Pd₂ at 2.5 Å, which ranks 0.01 J/m² behind: electron barrier 4.30 eV, hole barrier 4.10 eV, dipole +1.26 eV and work of separation 0.34 J/m², with a bare work function of 4.84 eV for Pd₃Te₂ and Pd–F nearest across (its joined cell's furthest atom, of F, moved 0.54 Å)", "in the same DFT with Pd₃Te₂ ending in Te, Pd₂ at 1.2 Å, Pd at 2.9 Å (the cut goes through a plane of Te₂, and leaves it partly filled, with Te), which ranks 0.26 J/m² behind: electron barrier 5.28 eV, hole barrier 3.12 eV, dipole +0.35 eV and work of separation 0.16 J/m², with a bare work function of 4.91 eV for Pd₃Te₂ and Te–F nearest across (its joined cell's furthest atom, of Te, moved 0.22 Å)", "another pair of endings ties with the first, in this ranking or in the potential's alone, so its values could have come first"], "bonding": "shortest distance across 2.49 Å (Pd–F, the film's atom first); contacts within 1.17 times their covalent radii and 0.7 Å of both atoms' shortest: Pd–K 3.2 per nm² at 3.17–3.18 Å, Te–K 4.8 per nm² at 3.53–3.94 Å", "structure": {"cell_A": [[11.193, 0.0, 0.0], [0.0, 11.193, 0.0], [0.0, 0.0, 43.2]], "symbols": "K F K F K F K F K F K F K F K F K F K F K F K F K F K F K F K F K F K F K F K F K F K F K F K F K F K F K F K F K F K F K F K F K F K F K F K F K F K F K F K F K F K F K F K F K F K F K F K F K F K F K F K F K F K F K F K F K F K F K F K F K F K F K F Pd Te Te Pd Pd Pd Te Te Pd Pd Pd Te Te Pd Pd Pd Te Te Pd Pd Pd Te Te Pd Pd Pd Te Te Pd Pd Pd Te Te Pd Pd Pd Te Te Pd Pd Pd Te Te Pd Pd Pd Te Te Pd Pd Pd Te Te Pd Pd Pd Te Te Pd Pd Pd Te Te Pd Pd Pd Te Te Pd Pd Pd Te Te Pd Pd Pd Te Te Pd Pd", "substrate_atoms": 126, "positions_from_the_learned_potential_A": [[0.0, 11.19, 7.0], [1.87, 1.86, 7.02], [1.87, 1.87, 9.65], [0.0, 0.01, 9.64], [0.0, 0.0, 12.29], [1.87, 1.87, 12.29], [1.87, 1.87, 14.93], [0.0, 0.0, 14.93], [0.0, 0.0, 17.57], [1.87, 1.87, 17.57], [1.86, 1.87, 20.23], [0.04, 0.0, 20.25], [11.16, 11.19, 22.87], [1.87, 1.89, 23.12], [0.0, 3.73, 7.0], [1.87, 5.6, 7.02], [1.87, 5.6, 9.65], [0.0, 3.74, 9.64], [11.19, 3.73, 12.29], [1.87, 5.6, 12.29], [1.87, 5.6, 14.93], [11.19, 3.73, 14.93], [11.19, 3.73, 17.57], [1.87, 5.6, 17.57], [1.86, 5.6, 20.17], [11.18, 3.72, 20.21], [11.19, 3.72, 22.82], [1.85, 5.58, 22.71], [0.0, 7.46, 7.0], [1.87, 9.33, 7.02], [1.87, 9.34, 9.65], [0.0, 7.47, 9.64], [11.19, 7.46, 12.29], [1.87, 9.33, 12.29], [1.87, 9.33, 14.93], [11.19, 7.46, 14.93], [11.19, 7.46, 17.57], [1.87, 9.33, 17.57], [1.86, 9.31, 20.25], [11.18, 7.46, 20.23], [0.01, 7.47, 22.85], [1.86, 9.28, 23.07], [3.73, 11.19, 7.0], [5.6, 1.86, 7.02], [5.61, 1.87, 9.65], [3.73, 0.01, 9.64], [3.73, 11.19, 12.29], [5.6, 1.87, 12.29], [5.6, 1.87, 14.93], [3.73, 11.19, 14.93], [3.73, 11.19, 17.57], [5.6, 1.87, 17.57], [5.6, 1.84, 20.2], [3.68, 0.01, 20.24], [3.77, 11.15, 22.86], [5.59, 1.86, 22.77], [3.73, 3.73, 7.0], [5.6, 5.6, 7.02], [5.61, 5.6, 9.65], [3.73, 3.74, 9.64], [3.73, 3.73, 12.29], [5.6, 5.6, 12.29], [5.6, 5.6, 14.93], [3.73, 3.73, 14.93], [3.73, 3.73, 17.57], [5.6, 5.6, 17.57], [5.58, 5.59, 20.23], [3.73, 3.73, 20.22], [3.72, 3.72, 22.83], [5.56, 5.58, 23.1], [3.73, 7.46, 7.0], [5.6, 9.33, 7.02], [5.61, 9.34, 9.65], [3.73, 7.47, 9.64], [3.73, 7.46, 12.29], [5.6, 9.33, 12.29], [5.6, 9.33, 14.93], [3.73, 7.46, 14.93], [3.73, 7.46, 17.57], [5.6, 9.33, 17.57], [5.59, 9.34, 20.18], [3.72, 7.46, 20.22], [3.71, 7.45, 22.84], [5.57, 9.29, 22.73], [7.46, 11.19, 7.0], [9.33, 1.86, 7.02], [9.34, 1.87, 9.65], [7.47, 0.01, 9.64], [7.46, 11.19, 12.29], [9.33, 1.87, 12.29], [9.33, 1.87, 14.93], [7.46, 11.19, 14.93], [7.46, 11.19, 17.57], [9.33, 1.87, 17.57], [9.31, 1.84, 20.18], [7.45, 11.18, 20.22], [7.45, 11.19, 22.94], [9.34, 1.88, 22.73], [7.46, 3.73, 7.0], [9.33, 5.6, 7.02], [9.34, 5.6, 9.65], [7.47, 3.74, 9.64], [7.46, 3.73, 12.29], [9.33, 5.6, 12.29], [9.33, 5.6, 14.93], [7.46, 3.73, 14.93], [7.46, 3.73, 17.57], [9.33, 5.6, 17.57], [9.34, 5.59, 20.23], [7.46, 3.77, 20.24], [7.48, 3.69, 22.86], [9.38, 5.59, 23.11], [7.46, 7.46, 7.0], [9.33, 9.33, 7.02], [9.34, 9.34, 9.65], [7.47, 7.47, 9.64], [7.46, 7.46, 12.29], [9.33, 9.33, 12.29], [9.33, 9.33, 14.93], [7.46, 7.46, 14.93], [7.46, 7.46, 17.57], [9.33, 9.33, 17.57], [9.31, 9.34, 20.2], [7.46, 7.41, 20.24], [7.45, 7.5, 22.85], [9.33, 9.33, 22.78], [0.47, 4.11, 36.2], [3.25, 4.13, 35.98], [0.49, 6.89, 35.98], [3.26, 1.31, 35.47], [10.61, 5.16, 33.91], [1.51, 3.06, 33.91], [3.26, 1.31, 32.84], [10.26, 2.71, 32.74], [5.69, 1.68, 31.69], [3.64, 3.74, 31.69], [1.85, 5.51, 30.09], [1.83, 2.72, 29.64], [10.28, 5.47, 29.64], [1.86, 11.1, 29.21], [9.29, 3.74, 27.64], [0.12, 1.74, 27.63], [1.89, 11.12, 26.57], [0.44, 4.1, 26.27], [4.32, 0.4, 25.97], [2.18, 2.28, 25.49], [8.86, 1.31, 36.2], [0.45, 1.33, 35.98], [8.88, 4.09, 35.98], [0.46, 9.7, 35.47], [7.81, 2.36, 33.91], [9.91, 0.26, 33.91], [0.47, 9.71, 32.84], [7.46, 11.1, 32.74], [2.89, 10.07, 31.69], [0.84, 0.94, 31.69], [10.24, 2.68, 30.1], [10.24, 11.08, 29.64], [7.45, 2.67, 29.65], [10.28, 8.26, 29.17], [6.47, 0.92, 27.7], [8.49, 10.07, 27.69], [10.35, 8.19, 26.5], [8.87, 1.29, 26.36], [1.54, 8.74, 25.6], [10.65, 10.66, 25.96], [6.06, 9.71, 36.2], [8.85, 9.72, 35.98], [6.08, 1.3, 35.98], [8.86, 6.9, 35.47], [5.01, 10.75, 33.91], [7.11, 8.66, 33.91], [8.86, 6.91, 32.84], [4.66, 8.3, 32.74], [0.09, 7.28, 31.69], [9.24, 9.34, 31.69], [7.46, 11.09, 30.12], [7.46, 8.31, 29.64], [4.68, 11.12, 29.63], [7.45, 5.49, 29.23], [3.63, 9.29, 27.63], [5.63, 7.26, 27.65], [7.47, 5.48, 26.6], [6.06, 9.72, 26.36], [9.8, 5.83, 25.5], [7.87, 7.92, 25.97], [3.27, 6.91, 36.2], [6.05, 6.92, 35.98], [3.29, 9.69, 35.98], [6.06, 4.11, 35.47], [2.21, 7.95, 33.91], [4.31, 5.86, 33.91], [6.06, 4.11, 32.84], [1.86, 5.5, 32.74], [8.49, 4.48, 31.69], [6.44, 6.54, 31.69], [4.68, 8.33, 30.1], [4.64, 5.54, 29.64], [1.9, 8.29, 29.63], [4.64, 2.76, 29.16], [0.87, 6.5, 27.59], [2.79, 4.53, 27.62], [4.53, 2.89, 26.48], [3.29, 6.89, 26.28], [7.02, 3.05, 25.94], [5.17, 5.22, 25.45]], "relaxed_positions_A": [[0.0, 11.19, 7.0], [1.87, 1.86, 7.02], [1.87, 1.87, 9.65], [0.0, 0.01, 9.64], [0.0, 0.0, 12.29], [1.87, 1.87, 12.29], [1.87, 1.87, 14.93], [0.0, 0.0, 14.93], [0.0, 0.0, 17.57], [1.87, 1.87, 17.57], [1.86, 1.87, 20.24], [0.04, -0.01, 20.24], [11.15, 11.19, 22.86], [1.87, 1.88, 23.06], [0.0, 3.73, 7.0], [1.87, 5.6, 7.02], [1.87, 5.6, 9.65], [0.0, 3.74, 9.64], [11.19, 3.73, 12.29], [1.87, 5.6, 12.29], [1.87, 5.6, 14.93], [11.19, 3.73, 14.93], [11.19, 3.73, 17.57], [1.87, 5.6, 17.57], [1.86, 5.59, 20.17], [11.19, 3.72, 20.21], [11.19, 3.71, 22.83], [1.86, 5.58, 22.72], [0.0, 7.46, 7.0], [1.87, 9.33, 7.02], [1.87, 9.34, 9.65], [0.0, 7.47, 9.64], [11.19, 7.46, 12.29], [1.87, 9.33, 12.29], [1.87, 9.33, 14.93], [11.19, 7.46, 14.93], [11.19, 7.46, 17.57], [1.87, 9.33, 17.57], [1.86, 9.31, 20.24], [11.19, 7.46, 20.22], [-0.0, 7.45, 22.83], [1.86, 9.28, 23.05], [3.73, 11.19, 7.0], [5.6, 1.86, 7.02], [5.61, 1.87, 9.65], [3.73, 0.01, 9.64], [3.73, 11.19, 12.29], [5.6, 1.87, 12.29], [5.6, 1.87, 14.93], [3.73, 11.19, 14.93], [3.73, 11.19, 17.57], [5.6, 1.87, 17.57], [5.61, 1.85, 20.2], [3.69, -0.0, 20.24], [3.77, 11.16, 22.85], [5.58, 1.86, 22.76], [3.73, 3.73, 7.0], [5.6, 5.6, 7.02], [5.61, 5.6, 9.65], [3.73, 3.74, 9.64], [3.73, 3.73, 12.29], [5.6, 5.6, 12.29], [5.6, 5.6, 14.93], [3.73, 3.73, 14.93], [3.73, 3.73, 17.57], [5.6, 5.6, 17.57], [5.58, 5.59, 20.24], [3.73, 3.72, 20.22], [3.72, 3.72, 22.83], [5.56, 5.57, 23.06], [3.73, 7.46, 7.0], [5.6, 9.33, 7.02], [5.61, 9.34, 9.65], [3.73, 7.47, 9.64], [3.73, 7.46, 12.29], [5.6, 9.33, 12.29], [5.6, 9.33, 14.93], [3.73, 7.46, 14.93], [3.73, 7.46, 17.57], [5.6, 9.33, 17.57], [5.61, 9.33, 20.17], [3.73, 7.45, 20.22], [3.73, 7.45, 22.84], [5.58, 9.29, 22.71], [7.46, 11.19, 7.0], [9.33, 1.86, 7.02], [9.34, 1.87, 9.65], [7.47, 0.01, 9.64], [7.46, 11.19, 12.29], [9.33, 1.87, 12.29], [9.33, 1.87, 14.93], [7.46, 11.19, 14.93], [7.46, 11.19, 17.57], [9.33, 1.87, 17.57], [9.31, 1.85, 20.17], [7.46, 11.19, 20.22], [7.46, 11.18, 22.94], [9.34, 1.87, 22.71], [7.46, 3.73, 7.0], [9.33, 5.6, 7.02], [9.34, 5.6, 9.65], [7.47, 3.74, 9.64], [7.46, 3.73, 12.29], [9.33, 5.6, 12.29], [9.33, 5.6, 14.93], [7.46, 3.73, 14.93], [7.46, 3.73, 17.57], [9.33, 5.6, 17.57], [9.34, 5.59, 20.24], [7.46, 3.76, 20.24], [7.48, 3.68, 22.85], [9.36, 5.58, 23.05], [7.46, 7.46, 7.0], [9.33, 9.33, 7.02], [9.34, 9.34, 9.65], [7.47, 7.47, 9.64], [7.46, 7.46, 12.29], [9.33, 9.33, 12.29], [9.33, 9.33, 14.93], [7.46, 7.46, 14.93], [7.46, 7.46, 17.57], [9.33, 9.33, 17.57], [9.31, 9.33, 20.2], [7.46, 7.41, 20.24], [7.44, 7.48, 22.86], [9.33, 9.3, 22.76], [0.47, 4.12, 36.19], [3.25, 4.13, 35.97], [0.49, 6.9, 35.97], [3.26, 1.32, 35.46], [10.61, 5.16, 33.9], [1.51, 3.07, 33.9], [3.26, 1.32, 32.83], [10.26, 2.71, 32.72], [5.69, 1.69, 31.68], [3.64, 3.75, 31.68], [1.86, 5.51, 30.09], [1.85, 2.73, 29.62], [10.27, 5.5, 29.62], [1.86, 11.11, 29.23], [9.29, 3.75, 27.61], [0.1, 1.75, 27.61], [1.87, 11.12, 26.6], [0.45, 4.11, 26.3], [4.3, 0.37, 25.96], [2.18, 2.29, 25.49], [8.86, 1.32, 36.19], [0.45, 1.33, 35.97], [8.88, 4.1, 35.97], [0.46, 9.71, 35.46], [7.81, 2.37, 33.9], [9.91, 0.27, 33.9], [0.47, 9.71, 32.83], [7.46, 11.11, 32.72], [2.89, 10.08, 31.68], [0.84, 0.95, 31.68], [10.26, 2.71, 30.08], [10.25, 11.11, 29.63], [7.46, 2.7, 29.63], [10.27, 8.3, 29.19], [6.46, 0.92, 27.68], [8.47, 10.1, 27.68], [10.37, 8.2, 26.52], [8.85, 1.31, 26.33], [1.55, 8.76, 25.52], [10.63, 10.67, 25.95], [6.06, 9.72, 36.19], [8.85, 9.73, 35.97], [6.08, 1.3, 35.97], [8.86, 6.91, 35.46], [5.01, 10.76, 33.9], [7.11, 8.67, 33.9], [8.86, 6.92, 32.83], [4.66, 8.31, 32.72], [0.09, 7.28, 31.68], [9.24, 9.35, 31.68], [7.46, 11.11, 30.11], [7.46, 8.32, 29.63], [4.67, 11.11, 29.63], [7.46, 5.51, 29.23], [3.63, 9.29, 27.61], [5.63, 7.28, 27.61], [7.46, 5.51, 26.6], [6.07, 9.73, 26.33], [9.82, 5.84, 25.5], [7.89, 7.94, 25.96], [3.27, 6.92, 36.19], [6.05, 6.93, 35.97], [3.28, 9.7, 35.97], [6.06, 4.11, 35.46], [2.21, 7.96, 33.9], [4.31, 5.87, 33.9], [6.06, 4.12, 32.83], [1.86, 5.51, 32.72], [8.49, 4.49, 31.68], [6.44, 6.55, 31.68], [4.66, 8.32, 30.08], [4.64, 5.53, 29.62], [1.88, 8.3, 29.62], [4.65, 2.73, 29.19], [0.88, 6.49, 27.58], [2.83, 4.54, 27.59], [4.55, 2.84, 26.52], [3.27, 6.92, 26.3], [7.02, 3.08, 25.94], [5.11, 5.21, 25.49]], "largest_force_eV_per_A": 0.079}, "run_times": ["structure search with the learned potential PET-MAD and D3 (206 atoms): 239 s on 16 vCPUs (AMD EPYC).", "r²SCAN+rVV10 potentials and edges of a bulk crystal in our DFT code (2 atoms): 5 s on 16 vCPUs (AMD EPYC).", "HSE06 band edges of a bulk crystal in our DFT code (2 atoms): 5 s on 16 vCPUs (AMD EPYC).", "r²SCAN+rVV10 relaxation of a slab in our DFT code, 7 runs (80 to 206 atoms): 90 to 1,236 s each on 16 vCPUs (AMD EPYC, Intel Xeon).", "r²SCAN+rVV10 single point of a slab in our DFT code, 3 runs (206 atoms): 600 to 851 s each on 60 vCPUs (AMD EPYC, Intel Xeon).", "r²SCAN+rVV10 single point of a slab in our DFT code, 4 runs (80 to 126 atoms): 146 to 370 s each on 16 vCPUs (AMD EPYC, Intel Xeon)."]}